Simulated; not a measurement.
{"material": "Im-3m Li(110) on P-1 Mg₂V₂O₇(001)", "family": "metals on semiconductors and insulators", "design": {"substrate": "Mg2V2O7", "film": "Li", "fit": 1}, "method": "One abrupt interface between two stoichiometric slabs in vacuum, at 0 K, with the film strained to the substrate. Indices are on the axes of each space group's standard setting. Each crystal was relaxed beforehand in r²SCAN+rVV10 in VASP. The learned potential PET-MAD ranked its faces and endings, and with D3 chose the arrangement, and but for magnetic metals and some other magnets set the film's thinning and inner displacements and each slab's far face, which DFT holds as they are. r²SCAN+rVV10 in our DFT code (PAW, 480 eV, dipole correction) relaxed up to 6 Å on each side of the interface, and the same atoms of each slab alone, for up to three pairs of endings. The values are those of the pair with the highest work of separation less the cost of its two cuts, which is the potential's less what the bare slabs gain in DFT. Band edges are those of the unstrained bulk crystals in HSE06, plus any spin–orbit shift from r²SCAN in VASP, lined up by the atoms' potentials in each slab's middle, and followed to the interface along any field there.", "check_against_measurements": {"summary": "The barriers were compared with published measurements on 249 pairs, whatever face was measured and with a pair's two barriers related by its measured gap, and were 0.45 eV off for electrons and 0.53 for holes (root mean square), with the largest misses on wide gaps. Their differences between two substrates under one metal beat predicting none, though for electrons only narrowly without the gaps of over 5 eV, but those between two metals on one substrate didn't: they were 0.44 eV off against 0.38, though 70% of those measured at 0.2 eV or more had the right sign. The works were compared with those of 62 pairs, mostly from liquid drops on ceramics or glass and then raised by 28% (the median by which the solid metals' calculated surface energies exceed their liquids' measured surface tensions), and were 0.76 J/m² too high on average, most of all on nitrides, SiC and diamond, and their differences were worse than predicting none (1.04 against 0.54 J/m²). The dipole is unchecked. Where two metals' barriers were calculated to differ by 0.65 eV or more, the measured difference was typically a third of that, so a ranking of metals is the calculation's, and may not hold in real contacts. The 25 electron barriers that were calculated at 0.6 eV or less, with 1.5 eV or more for holes, were 0.5 eV too low on average. About a fifth of the library was added after this comparison: most of its magnets, ordered alloys and semimetals, every crystal of over 24 atoms, and those with Pr, Nd or a noble gas. Eleven electron barriers with those metals, seven of them Cr's, were then 0.77 eV off, or 0.43 without Cr on BN, which was 2.2 eV too low. Three more were stopped unfinished.", "properties": {"electron barrier": {"bar": "missed, with an error in a change of substrate of 0.63 eV, against a bar of 0.40 and 1.31 for predicting no change", "least_change_taken_as_resolved": "0.65 eV"}, "hole barrier": {"bar": "missed, with an error in a change of substrate of 0.80 eV, against a bar of 0.40 and 1.71 for predicting no change", "least_change_taken_as_resolved": "0.8 eV"}}, "failed": {"a barrier's change between two metals on one substrate": "an error of 0.44 eV, against a bar of 0.40 and 0.38 for predicting no change", "work of separation": "an error in a change of 1.04 J/m², against a bar of 0.45 and 0.54 for predicting no change"}}, "known_limit": "Against measurements of liquid metals on crystals with a gap, this method's works of separation did worse than predicting no change. They are those of ideal, clean faces, and can be many times the measured ones, above all on diamond, SiC and nitrides.", "warnings": ["Nothing tests how far the two crystals would react in time, or whether this interface could be grown. Other faces, endings or oxygen contents can give very different values."], "caution": "Some of these results are doubtful; see the notes after them.", "substrate": {"formula": "Mg2V2O7", "space_group": "P-1", "lattice_lengths_A": [4.923, 5.367, 10.513], "face": "(001)", "cells_in_the_ending": 1, "outer_planes_before_relaxing": "O₂, Mg at 0.4 Å, V at 0.9 Å, O₂ at 1.8 Å", "on_the_relaxed_bare_face": "each element's outermost atom lies at a depth of 0.0 Å for O, 0.6 Å for Mg and 1.0 Å for V", "hse06_gap_eV": 4.22, "r2scan_rvv10_gap_without_spin_orbit_coupling_eV": 3.02, "spin_orbit_coupling_included": false, "bare_ionisation_energy_eV": 8.21, "bare_electron_affinity_eV": 3.99}, "film": {"formula": "Li", "space_group": "Im-3m", "lattice_lengths_A": [3.474, 3.474, 3.474], "face": "(110)", "cells_in_the_ending": 1, "outer_planes_before_relaxing": "Li, Li at 2.5 Å", "note": "The lattice lengths are the unstrained crystal's, and the bare levels the strained film's.", "bare_work_function_eV": 3.21}, "fit": "9 cells of Li(110) on 3 of Mg₂V₂O₇(001), with [1-10] along [100], in 78.4 Å² and 177 atoms; the film is strained by +2.0% and +0.1% in the plane and −1.1% along its normal", "values": {"electron_barrier_eV": 0.3, "hole_barrier_eV": 3.92, "work_of_separation_J_per_m2": 2.22, "shortest_distance_across_A": 1.8, "interface_dipole_eV": -1.08}, "standard_errors": {"electron_barrier_eV": 0.2, "hole_barrier_eV": 0.2, "interface_dipole_eV": 0.2}, "definitions": {"electron_barrier_eV": "The substrate's conduction edge less the Fermi level.", "hole_barrier_eV": "The Fermi level less the substrate's valence edge.", "work_of_separation_J_per_m2": "The energy to part the interface into two relaxed slabs, with the film still strained.", "shortest_distance_across_A": "The shortest distance between an atom of the substrate and one of the film.", "interface_dipole_eV": "How far joining raises the film's levels against the substrate's, from where a common vacuum level puts them.", "standard_errors": "Rough allowances for tied endings, a field in a slab, charge in r²SCAN's bands or a semimetal's gap on the k-mesh. They aren't statistical, and leave out the method's own error."}, "search": ["the learned potential PET-MAD, with D3's dispersion, relaxed 32 placings, and has a work of separation of 2.08 J/m² for this one", "Mg₂V₂O₇ ends, before relaxing and in one cell of its face, in O₂, Mg at 0.4 Å, V at 0.9 Å, O₂ at 1.8 Å"], "other_endings": [], "bonding": "shortest distance across 1.80 Å (Li–O, the film's atom first); contacts within 1.17 times their covalent radii and 0.7 Å of both atoms' shortest: Li–O 30.6 per nm² at 1.80–2.23 Å, Li–V 1.3 per nm² at 2.49 Å, Li–Mg 2.6 per nm² at 2.54–2.56 Å", "structure": {"cell_A": [[4.923, 0.0, 0.0], [-2.353, 15.928, 0.0], [0.0, 0.0, 44.8]], "symbols": "O O Mg V O O O V Mg O O O O Mg V O O O V Mg O O O O Mg V O O O V Mg O O O O Mg V O O O V Mg O O O O Mg V O O O V Mg O O O O Mg V O O O V Mg O O O O Mg V O O O V Mg O O O O Mg V O O O V Mg O O O O Mg V O O O V Mg O O O O Mg V O O O V Mg O O O O Mg V O O O V Mg O O O O Mg V O O O V Mg O O Li Li Li Li Li Li Li Li Li Li Li Li Li Li Li Li Li Li Li Li Li Li Li Li Li Li Li Li Li Li Li Li Li Li Li Li Li Li Li Li Li Li Li Li Li", "substrate_atoms": 132, "positions_from_the_learned_potential_A": [[2.64, 3.11, 7.27], [0.97, 0.85, 7.54], [4.03, 4.48, 7.85], [1.55, 2.27, 8.23], [0.28, 3.26, 8.81], [2.88, 5.15, 9.22], [2.24, 2.03, 9.9], [3.2, 0.67, 10.55], [0.74, 3.04, 11.04], [4.59, 1.28, 11.32], [1.48, 4.9, 11.48], [4.18, 3.85, 12.31], [1.91, 2.14, 12.56], [0.84, 0.38, 12.77], [3.27, 2.86, 13.34], [4.32, 1.56, 14.03], [2.77, 3.76, 14.61], [0.38, 5.25, 14.78], [0.09, 1.02, 15.58], [1.56, 4.24, 16.09], [0.87, 2.35, 16.26], [3.58, 0.57, 16.51], [0.24, 5.25, 17.35], [2.94, 3.48, 17.61], [2.25, 1.58, 17.77], [3.73, 4.8, 18.28], [3.43, 0.57, 19.09], [1.05, 2.06, 19.26], [-0.5, 4.26, 19.84], [0.55, 2.97, 20.53], [3.76, 0.13, 21.09], [1.88, 3.68, 21.35], [4.56, 1.96, 21.58], [2.33, 0.94, 22.39], [4.04, 4.63, 22.62], [3.09, 2.81, 22.67], [0.04, 5.85, 23.37], [0.86, 5.08, 24.72], [0.76, 0.77, 24.64], [3.01, 2.89, 24.73], [1.95, 3.99, 25.61], [4.36, 1.76, 25.62], [2.86, 5.27, 26.49], [0.66, 3.1, 26.54], [1.85, 8.42, 7.27], [0.19, 6.16, 7.54], [3.25, 9.79, 7.85], [0.77, 7.58, 8.23], [-0.5, 8.57, 8.81], [2.09, 10.46, 9.22], [1.45, 7.34, 9.9], [2.42, 5.98, 10.55], [-0.05, 8.35, 11.04], [3.81, 6.59, 11.32], [0.69, 10.21, 11.48], [3.4, 9.16, 12.31], [1.13, 7.45, 12.56], [0.06, 5.69, 12.77], [2.48, 8.16, 13.34], [3.53, 6.87, 14.03], [1.98, 9.07, 14.61], [-0.4, 10.56, 14.78], [-0.7, 6.33, 15.58], [0.78, 9.55, 16.09], [0.09, 7.65, 16.26], [2.79, 5.88, 16.51], [-0.55, 10.56, 17.35], [2.16, 8.79, 17.61], [1.47, 6.89, 17.77], [2.94, 10.11, 18.28], [2.65, 5.88, 19.09], [0.26, 7.37, 19.26], [-1.29, 9.57, 19.84], [-0.23, 8.27, 20.53], [2.97, 5.44, 21.09], [1.0, 9.1, 21.53], [3.69, 7.24, 21.42], [1.33, 6.37, 22.37], [3.44, 9.82, 22.75], [2.43, 8.01, 22.72], [0.13, 9.98, 23.41], [1.36, 8.76, 24.23], [3.84, 7.05, 24.01], [1.48, 7.88, 26.86], [0.55, 9.3, 25.8], [2.88, 7.2, 25.67], [1.76, 10.58, 26.3], [-0.91, 8.63, 26.53], [1.07, 13.73, 7.27], [-0.6, 11.47, 7.54], [2.46, 15.1, 7.85], [-0.02, 12.89, 8.23], [-1.29, 13.88, 8.81], [1.31, 15.77, 9.22], [0.67, 12.65, 9.9], [1.63, 11.29, 10.55], [-0.83, 13.66, 11.04], [3.02, 11.9, 11.32], [-0.09, 15.52, 11.48], [2.62, 14.47, 12.31], [0.34, 12.76, 12.56], [-0.73, 11.0, 12.77], [1.7, 13.47, 13.34], [2.75, 12.18, 14.03], [1.2, 14.38, 14.61], [-1.18, 15.87, 14.78], [-1.48, 11.64, 15.58], [-0.01, 14.86, 16.09], [-0.69, 12.96, 16.26], [2.01, 11.19, 16.51], [-1.33, 15.86, 17.35], [1.37, 14.09, 17.61], [0.68, 12.2, 17.77], [2.16, 15.42, 18.28], [1.86, 11.19, 19.09], [-0.52, 12.68, 19.26], [-2.07, 14.88, 19.84], [-1.02, 13.58, 20.53], [2.19, 10.75, 21.09], [0.35, 14.23, 21.34], [2.99, 12.56, 21.56], [1.17, 11.38, 22.98], [2.62, 15.12, 22.55], [1.52, 13.42, 22.79], [-0.98, 15.84, 23.35], [0.16, 14.62, 24.04], [-0.5, 10.85, 25.0], [2.09, 13.13, 25.06], [1.0, 14.43, 25.62], [2.59, 10.97, 24.39], [3.6, 0.04, 26.51], [-0.13, 13.59, 26.64], [-0.46, 14.89, 37.53], [-0.46, 13.12, 35.18], [-0.45, 14.88, 32.79], [-0.43, 13.13, 30.28], [-0.34, 15.08, 27.75], [1.99, 13.12, 37.53], [1.99, 11.35, 35.18], [2.0, 13.11, 32.79], [2.03, 11.32, 30.3], [-1.73, 12.58, 26.52], [-0.48, 11.35, 37.53], [-0.49, 9.58, 35.18], [-0.47, 11.34, 32.79], [-0.44, 9.58, 30.48], [0.61, 11.96, 25.96], [1.97, 9.58, 37.53], [1.96, 7.81, 35.18], [1.98, 9.57, 32.79], [2.03, 7.82, 30.46], [2.58, 9.34, 27.43], [-0.51, 7.81, 37.53], [-0.51, 6.04, 35.18], [-0.5, 7.8, 32.79], [-0.47, 6.01, 30.37], [0.0, 7.87, 27.92], [1.94, 6.04, 37.53], [1.94, 4.27, 35.18], [1.95, 6.03, 32.79], [1.92, 4.33, 30.43], [1.98, 6.27, 27.85], [-0.53, 4.27, 37.53], [4.39, 2.5, 35.18], [-0.52, 4.26, 32.79], [4.3, 2.55, 30.36], [-0.58, 4.4, 27.26], [1.92, 2.5, 37.53], [1.91, 0.73, 35.18], [1.93, 2.49, 32.79], [1.85, 0.73, 30.4], [1.51, 2.56, 28.07], [4.37, 0.73, 37.53], [2.01, 14.89, 35.18], [4.38, 0.72, 32.79], [2.06, 14.81, 30.45], [4.17, 0.52, 28.2]], "relaxed_positions_A": [[2.64, 3.11, 7.27], [0.97, 0.85, 7.54], [4.03, 4.48, 7.85], [1.55, 2.27, 8.23], [0.28, 3.26, 8.81], [2.88, 5.15, 9.22], [2.24, 2.03, 9.9], [3.2, 0.67, 10.55], [0.74, 3.04, 11.04], [4.59, 1.28, 11.32], [1.48, 4.9, 11.48], [4.18, 3.85, 12.31], [1.91, 2.14, 12.56], [0.84, 0.38, 12.77], [3.27, 2.86, 13.34], [4.32, 1.56, 14.03], [2.77, 3.76, 14.61], [0.38, 5.25, 14.78], [0.09, 1.02, 15.58], [1.56, 4.24, 16.09], [0.87, 2.35, 16.26], [3.58, 0.57, 16.51], [0.24, 5.25, 17.35], [2.94, 3.48, 17.61], [2.25, 1.58, 17.77], [3.73, 4.8, 18.28], [3.43, 0.57, 19.09], [1.05, 2.06, 19.26], [-0.5, 4.26, 19.84], [0.55, 2.97, 20.53], [3.76, 0.13, 21.09], [1.88, 3.7, 21.33], [4.56, 1.98, 21.6], [2.37, 0.94, 22.4], [4.01, 4.67, 22.68], [3.07, 2.83, 22.66], [0.0, 5.87, 23.48], [0.61, 5.16, 24.96], [0.89, 0.59, 24.67], [3.03, 2.83, 24.71], [2.04, 4.08, 25.54], [4.5, 1.77, 25.38], [2.93, 5.48, 26.16], [0.78, 2.94, 26.34], [1.85, 8.42, 7.27], [0.19, 6.16, 7.54], [3.25, 9.79, 7.85], [0.77, 7.58, 8.23], [-0.5, 8.57, 8.81], [2.09, 10.46, 9.22], [1.45, 7.34, 9.9], [2.42, 5.98, 10.55], [-0.05, 8.35, 11.04], [3.81, 6.59, 11.32], [0.69, 10.21, 11.48], [3.4, 9.16, 12.31], [1.13, 7.45, 12.56], [0.06, 5.69, 12.77], [2.48, 8.16, 13.34], [3.53, 6.87, 14.03], [1.98, 9.07, 14.61], [-0.4, 10.56, 14.78], [-0.7, 6.33, 15.58], [0.78, 9.55, 16.09], [0.09, 7.65, 16.26], [2.79, 5.88, 16.51], [-0.55, 10.56, 17.35], [2.16, 8.79, 17.61], [1.47, 6.89, 17.77], [2.94, 10.11, 18.28], [2.65, 5.88, 19.09], [0.26, 7.37, 19.26], [-1.29, 9.57, 19.84], [-0.23, 8.27, 20.53], [2.97, 5.44, 21.09], [1.02, 9.06, 21.55], [3.66, 7.23, 21.38], [1.35, 6.31, 22.54], [3.49, 9.8, 22.69], [2.43, 8.03, 22.67], [0.16, 9.92, 23.38], [1.4, 8.68, 24.24], [3.9, 7.2, 23.94], [1.44, 7.89, 26.86], [0.51, 9.3, 25.75], [2.76, 7.4, 25.51], [1.68, 10.52, 26.29], [-0.96, 8.68, 26.48], [1.07, 13.73, 7.27], [-0.6, 11.47, 7.54], [2.46, 15.1, 7.85], [-0.02, 12.89, 8.23], [-1.29, 13.88, 8.81], [1.31, 15.77, 9.22], [0.67, 12.65, 9.9], [1.63, 11.29, 10.55], [-0.83, 13.66, 11.04], [3.02, 11.9, 11.32], [-0.09, 15.52, 11.48], [2.62, 14.47, 12.31], [0.34, 12.76, 12.56], [-0.73, 11.0, 12.77], [1.7, 13.47, 13.34], [2.75, 12.18, 14.03], [1.2, 14.38, 14.61], [-1.18, 15.87, 14.78], [-1.48, 11.64, 15.58], [-0.01, 14.86, 16.09], [-0.69, 12.96, 16.26], [2.01, 11.19, 16.51], [-1.33, 15.86, 17.35], [1.37, 14.09, 17.61], [0.68, 12.2, 17.77], [2.16, 15.42, 18.28], [1.86, 11.19, 19.09], [-0.52, 12.68, 19.26], [-2.07, 14.88, 19.84], [-1.02, 13.58, 20.53], [2.19, 10.75, 21.09], [0.31, 14.26, 21.4], [2.97, 12.57, 21.55], [1.2, 11.3, 22.96], [2.6, 15.11, 22.52], [1.5, 13.4, 22.87], [-0.9, 15.71, 23.25], [0.08, 14.49, 24.11], [-0.45, 10.85, 24.94], [2.1, 13.11, 24.87], [1.09, 14.53, 25.73], [2.6, 11.16, 24.53], [3.53, 0.3, 26.28], [0.14, 13.61, 26.84], [-0.46, 14.95, 37.55], [-0.46, 13.18, 35.2], [-0.45, 14.95, 32.81], [-0.4, 13.74, 28.59], [-0.33, 17.3, 25.89], [1.99, 13.18, 37.55], [1.98, 11.41, 35.2], [2.0, 13.18, 32.81], [2.02, 11.54, 30.3], [-1.28, 13.82, 25.51], [-0.49, 11.41, 37.55], [-0.49, 9.64, 35.2], [-0.47, 11.41, 32.81], [-0.46, 9.61, 30.45], [0.62, 11.97, 26.08], [1.96, 9.64, 37.55], [1.96, 7.87, 35.2], [1.98, 9.64, 32.81], [2.01, 7.85, 30.4], [2.54, 9.35, 27.47], [-0.51, 7.87, 37.55], [-0.51, 6.1, 35.2], [-0.5, 7.87, 32.81], [-0.49, 6.02, 30.3], [-0.06, 7.79, 27.84], [1.94, 6.1, 37.55], [1.94, 4.33, 35.2], [1.95, 6.1, 32.81], [1.91, 4.41, 30.47], [2.08, 6.28, 27.71], [-0.53, 4.33, 37.55], [4.39, 2.56, 35.2], [-0.52, 4.33, 32.81], [4.25, 2.57, 30.3], [-0.39, 4.61, 26.55], [1.92, 2.56, 37.55], [1.91, 0.79, 35.2], [1.93, 2.56, 32.81], [1.8, 0.81, 30.31], [1.4, 2.97, 28.06], [4.37, 0.79, 37.55], [2.01, 14.95, 35.2], [4.38, 0.79, 32.81], [2.04, 14.87, 30.53], [4.03, 0.42, 28.04]], "largest_force_eV_per_A": 0.037}, "notes_on_the_results": {"warnings": ["The Fermi level has reached r²SCAN's own conduction band, whose carriers hold it back, so the barriers are less sure. The edges are read just behind the relaxed atoms.", "The joined cell has rearranged, moving an atom of O in Mg₂V₂O₇ by 2.4 Å and an atom of Li in Li by 3.1 Å, and another search could end elsewhere."]}, "run_times": ["structure search with the learned potential PET-MAD and D3 (177 atoms): 679 s on 16 vCPUs (AMD EPYC).", "r²SCAN+rVV10 potentials and edges of a bulk crystal in our DFT code (22 atoms): 8 s on 16 vCPUs (AMD EPYC).", "HSE06 band edges of a bulk crystal in our DFT code (22 atoms): 21 s on 16 vCPUs (Intel Xeon).", "r²SCAN+rVV10 relaxation of a slab in our DFT code, 4 runs (45 to 177 atoms): 20 to 1,855 s each on 16 vCPUs (AMD EPYC).", "r²SCAN+rVV10 single point of a slab in our DFT code, 3 runs (45 to 177 atoms): 14 to 258 s each on 16 vCPUs (AMD EPYC)."]}